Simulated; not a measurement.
{"formula": "Cs3U2O6(AsO4)", "space_group": "C2/c", "property": "Bader charges", "method": {"name": "r²SCAN, with Bader's analysis of the density", "program": "our DFT code", "known_error": "In our tests on over 100 crystals, our DFT code's and VASP's mean charges of an element differed by 0.01 e in the median, and by about 0.3 e at most, in perchlorates, where our DFT code's match a calculation with all the electrons."}, "notes": ["Sites are numbered by element in the order of the structure's list, and are given only where an element's atoms differ by 0.05 e or more.", "A Bader charge is not an oxidation state: in a salt it's usually smaller, and in an alloy it also counts how the atoms share the space.", "Our own script averages the atoms' charges, and gives any maximum of the density on a bond between two like atoms of a non-metal or metalloid to those atoms.", "The values leave out spin–orbit coupling.", "The remaining notes are on the crystal's structure and ground state.", "Where empty 5f levels set the gap, that in r²SCAN can be far narrower than a hybrid functional's, and we haven't tested it against measurement.", "With spin–orbit coupling a gap in r²SCAN is usually too narrow, so it needn't be nearer the real one than the gap without."], "structure": {"cell": {"a": 13.7, "b": 8.158, "c": 12.878, "beta": 113.93}, "sites": [["Cs", "4a", 0, 0, 0], ["Cs", "8f", 0.2023, 0.2186, 0.3168], ["U", "4b", 0, 0.5, 0], ["U", "4c", 0.25, 0.25, 0], ["As", "4e", 0, 0.7354, 0.25], ["O", "8f", 0.052, 0.3774, 0.6753], ["O", "8f", 0.0735, 0.3355, 0.4619], ["O", "8f", 0.0994, 0.145, 0.8407], ["O", "8f", 0.142, 0.3511, 0.0648], ["O", "8f", 0.2467, 0.056, 0.0725]], "relaxed_in": "r²SCAN", "starting_structure": "a guess, made by putting other elements into another crystal's structure, and relaxing or resizing it with learned potentials"}, "values": {"mean_charges_e": {"Cs": 0.9, "U": 3.01, "As": 2.82, "O": -1.15}, "charges_of_unlike_sites_e": {"O1": -1.26, "O2": -1.05, "O3": -1.27, "O4": -1.16, "O5": -1.03}, "mean_basin_volumes_Å3": {"Cs": 37.8, "U": 14.8, "As": 7.8, "O": 17.4}}, "ground_state": {"method": "r²SCAN", "program": "our DFT code", "energy_above_hull_meV_per_atom": 0, "magnetic_order": "none"}, "run_times": {"this_property": ["Our DFT code, r²SCAN single point with Bader charges (32 atoms, 75 k-points): 85 s on 16 vCPUs (Intel Xeon)."]}}